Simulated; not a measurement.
{"series": "Ordered monolayers: R–PO(OH)₂ → RPO₃H* + ½ H₂; bare Rh(111); 2.68 molecules per nm²", "what_changes": "the tail", "about": "These values are gathered from the members' own records, and the series may have further members that aren't given here. A pair of members is compared in the methods that have both. The methods disagree on it if two put it in opposite orders, each by more than any stated margin, and it's otherwise too close to tell if one is within that margin. Signs are counted likewise. A percentage is null where the mean size is within the margin. Agreement between methods doesn't show that they're right.", "quantities": [{"quantity": "the energy of the equation, per molecule, in eV", "methods_and_checks": ["Plane-wave PAW DFT in VASP 6.6.1, at 0 K with no vibrations. rev-vdW-DF2 relaxed the structures, and r²SCAN+rVV10, optB88-vdW and BEEF-vdW are single points on those. These calculations missed our marks against measured monolayers, as their changes of work function are off by 69 to 87%, mostly too negative, and their energies are unchecked. A second, harder search of 55 random layers found a packing over 0.1 eV lower for 3 of them, by up to 0.3 eV (16%). It moved their changes of work function, which depend strongly on the packing, by about 0.14 eV (12%) on average, and by up to 1.6 eV."], "members": [{"member": "R = 1H,1H,2H,2H-perfluorohexyl", "rev-vdW-DF2": -1.68, "r²SCAN+rVV10": -2.05, "optB88-vdW": -2.04, "BEEF-vdW": -1.37}, {"member": "R = pentafluorophenyl", "note": "A ring has leant over, and binds the metal through its own carbons, so its values are unlike an upright layer's, which in BEEF-vdW is often the lower.", "rev-vdW-DF2": -2.08, "r²SCAN+rVV10": -2.58, "optB88-vdW": -2.16, "BEEF-vdW": -0.9}, {"member": "R = 1H,1H,2H,2H-perfluorodecyl", "rev-vdW-DF2": -1.89, "r²SCAN+rVV10": -2.33, "optB88-vdW": -2.45, "BEEF-vdW": -1.67}], "agreement": {"margin": 0.1, "all methods": {"on_each_member's_sign": {"agree": 3, "disagree": 0}, "on_each_pair's_order": {"agree": 1, "disagree": 2}}, "r²SCAN+rVV10 against rev-vdW-DF2": {"on_each_member's_sign": {"agree": 3, "disagree": 0}, "on_each_pair's_order": {"agree": 3, "disagree": 0}, "mean_difference": -0.437, "mean_absolute_difference_as_percent_of_the_mean_size": 23.2, "mean_absolute_difference_in_changes_between_members_as_percent_of_their_mean_size": 32.5}, "optB88-vdW against rev-vdW-DF2": {"on_each_member's_sign": {"agree": 3, "disagree": 0}, "on_each_pair's_order": {"agree": 2, "disagree": 1}, "mean_difference": -0.333, "mean_absolute_difference_as_percent_of_the_mean_size": 17.7, "mean_absolute_difference_in_changes_between_members_as_percent_of_their_mean_size": 120.0}, "BEEF-vdW against rev-vdW-DF2": {"on_each_member's_sign": {"agree": 3, "disagree": 0}, "on_each_pair's_order": {"agree": 1, "disagree": 2}, "mean_difference": 0.57, "mean_absolute_difference_as_percent_of_the_mean_size": 30.3, "mean_absolute_difference_in_changes_between_members_as_percent_of_their_mean_size": 240.0}}}, {"quantity": "the change of work function, in eV", "methods_and_checks": ["Plane-wave PAW DFT in VASP 6.6.1, at 0 K with no vibrations. rev-vdW-DF2 relaxed the structures, and r²SCAN+rVV10, optB88-vdW and BEEF-vdW are single points on those. These calculations missed our marks against measured monolayers, as their changes of work function are off by 69 to 87%, mostly too negative, and their energies are unchecked. A second, harder search of 55 random layers found a packing over 0.1 eV lower for 3 of them, by up to 0.3 eV (16%). It moved their changes of work function, which depend strongly on the packing, by about 0.14 eV (12%) on average, and by up to 1.6 eV."], "members": [{"member": "R = 1H,1H,2H,2H-perfluorohexyl", "rev-vdW-DF2": -0.09, "r²SCAN+rVV10": -0.02, "optB88-vdW": -0.06, "BEEF-vdW": 0.09}, {"member": "R = pentafluorophenyl", "note": "A ring has leant over, and binds the metal through its own carbons, so its values are unlike an upright layer's, which in BEEF-vdW is often the lower.", "rev-vdW-DF2": 0.53, "r²SCAN+rVV10": 0.64, "optB88-vdW": 0.6, "BEEF-vdW": 0.78}, {"member": "R = 1H,1H,2H,2H-perfluorodecyl", "rev-vdW-DF2": -0.09, "r²SCAN+rVV10": -0.03, "optB88-vdW": -0.05, "BEEF-vdW": 0.09}], "agreement": {"margin": 0.3, "all methods": {"on_each_member's_sign": {"agree": 1, "disagree": 0, "too_close_to_tell": 2}, "on_each_pair's_order": {"agree": 2, "disagree": 0, "too_close_to_tell": 1}}, "r²SCAN+rVV10 against rev-vdW-DF2": {"on_each_member's_sign": {"agree": 1, "disagree": 0, "too_close_to_tell": 2}, "on_each_pair's_order": {"agree": 2, "disagree": 0, "too_close_to_tell": 1}, "mean_difference": 0.08, "mean_absolute_difference_as_percent_of_the_mean_size": null, "mean_absolute_difference_in_changes_between_members_as_percent_of_their_mean_size": 8.1}, "optB88-vdW against rev-vdW-DF2": {"on_each_member's_sign": {"agree": 1, "disagree": 0, "too_close_to_tell": 2}, "on_each_pair's_order": {"agree": 2, "disagree": 0, "too_close_to_tell": 1}, "mean_difference": 0.0467, "mean_absolute_difference_as_percent_of_the_mean_size": null, "mean_absolute_difference_in_changes_between_members_as_percent_of_their_mean_size": 6.5}, "BEEF-vdW against rev-vdW-DF2": {"on_each_member's_sign": {"agree": 1, "disagree": 0, "too_close_to_tell": 2}, "on_each_pair's_order": {"agree": 2, "disagree": 0, "too_close_to_tell": 1}, "mean_difference": 0.203, "mean_absolute_difference_as_percent_of_the_mean_size": null, "mean_absolute_difference_in_changes_between_members_as_percent_of_their_mean_size": 11.3}}}]}